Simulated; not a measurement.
{"material": "Fm-3m LaTe(100) on I4₁/amd HfSiO₄(110)", "family": "metals on semiconductors and insulators", "design": {"substrate": "HfSiO4", "film": "LaTe", "fit": 1}, "method": "One abrupt interface between two stoichiometric slabs in vacuum, at 0 K, with the film strained to the substrate. Each crystal was relaxed beforehand in r²SCAN+rVV10 in VASP. The learned potential PET-MAD ranked its faces and endings, and with D3 chose the arrangement, and but for a ferromagnet set the film's thinning and inner displacements and each slab's far face, which DFT holds as they are. r²SCAN+rVV10 in our DFT code (PAW, 480 eV, dipole correction) relaxed up to 6 Å on each side of the interface, and the same atoms of each slab alone, for up to three pairs of endings. The values are those of the pair with the highest work of separation less what its two cuts cost in the potential. Band edges are those of the unstrained bulk crystals in HSE06, plus any spin–orbit shift from r²SCAN in VASP, lined up by the atoms' potentials in each slab's middle, and followed to the interface along any field there.", "check_against_measurements": {"summary": "The barriers were compared with published measurements on 249 pairs, whatever face was measured and with a pair's two barriers related by its measured gap, and were 0.45 eV off for electrons and 0.53 for holes (root mean square), with the largest misses on wide gaps. Their differences between two substrates under one metal beat predicting none, though for electrons only narrowly without the gaps of over 5 eV, but those between two metals on one substrate didn't: they were 0.44 eV off against 0.38, though 70% of those measured at 0.2 eV or more had the right sign. The works were compared with those of 62 pairs, mostly from liquid drops on ceramics or glass and then raised by 28% (the median by which the solid metals' calculated surface energies exceed their liquids' measured surface tensions), and were 0.76 J/m² too high on average, most of all on nitrides, SiC and diamond, and their differences were worse than predicting none (1.04 against 0.54 J/m²). The dipole is unchecked. Where two metals' barriers were calculated to differ by 0.65 eV or more, the measured difference was typically a third of that, so a ranking of metals is the calculation's, and may not hold in real contacts. The 25 electron barriers that were calculated at 0.6 eV or less, with 1.5 eV or more for holes, were 0.5 eV too low on average. About a fifth of the library was added after this comparison: most of its magnets, ordered alloys and semimetals, every crystal of over 24 atoms, and those with Pr, Nd or a noble gas. Eleven electron barriers with those metals, seven of them Cr's, were then 0.77 eV off, or 0.43 without Cr on BN, which was 2.2 eV too low. Three more were stopped unfinished.", "properties": {"electron barrier": {"bar": "missed, with an error in a change of substrate of 0.63 eV, against a bar of 0.40 and 1.31 for predicting no change", "least_change_taken_as_resolved": "0.65 eV"}, "hole barrier": {"bar": "missed, with an error in a change of substrate of 0.80 eV, against a bar of 0.40 and 1.71 for predicting no change", "least_change_taken_as_resolved": "0.8 eV"}}, "failed": {"a barrier's change between two metals on one substrate": "an error of 0.44 eV, against a bar of 0.40 and 0.38 for predicting no change", "work of separation": "an error in a change of 1.04 J/m², against a bar of 0.45 and 0.54 for predicting no change"}}, "known_limit": "Against measurements of liquid metals on crystals with a gap, this method's works of separation did worse than predicting no change. They are those of ideal, clean faces, and can be many times the measured ones, above all on diamond, SiC and nitrides.", "warnings": ["Nothing tests whether the two crystals would react, or whether this interface could be grown. Other faces, endings or oxygen contents can give very different values."], "substrate": {"formula": "HfSiO4", "space_group": "I4_1/amd", "lattice_lengths_A": [6.557, 6.557, 5.963], "face": "(110)", "cells_in_the_ending": 1, "outer_planes_before_relaxing": "O₂, HfSi at 0.9 Å, O₂ at 1.7 Å, O₂ at 2.3 Å", "hse06_gap_eV": 7.29, "spin_orbit_coupling_included": true, "bare_ionisation_energy_eV": 9.47, "bare_electron_affinity_eV": 2.18}, "film": {"formula": "LaTe", "space_group": "Fm-3m", "lattice_lengths_A": [6.466, 6.466, 6.466], "face": "(100)", "cells_in_the_ending": 1, "outer_planes_before_relaxing": "LaTe, LaTe at 3.2 Å", "bare_work_function_eV": 2.83}, "fit": "4 cells of LaTe(100) on 3 of HfSiO₄(110), with [01-1] along [1-10], in 82.9 Å² and 176 atoms; the film is strained by +1.4% and −2.2% in the plane and +0.3% along its normal", "values": {"electron_barrier_eV": 1.32, "hole_barrier_eV": 5.97, "work_of_separation_J_per_m2": 0.67, "shortest_distance_across_A": 2.5, "interface_dipole_eV": -0.68}, "standard_errors": {}, "definitions": {"electron_barrier_eV": "The substrate's conduction edge less the Fermi level.", "hole_barrier_eV": "The Fermi level less the substrate's valence edge.", "work_of_separation_J_per_m2": "The energy to part the interface into two relaxed slabs, with the film still strained.", "shortest_distance_across_A": "The shortest distance between an atom of the substrate and one of the film.", "interface_dipole_eV": "How far joining raises the film's levels against the substrate's, from where a common vacuum level puts them."}, "search": ["the learned potential PET-MAD, with D3's dispersion, relaxed 32 placings, and has a work of separation of 0.94 J/m² for this one", "HfSiO₄ ends, before relaxing and in one cell of its face, in O₂, HfSi at 0.9 Å, O₂ at 1.7 Å, O₂ at 2.3 Å", "LaTe ends, before relaxing and in one cell of its face, in LaTe, LaTe at 3.2 Å"], "other_endings": [], "bonding": "shortest distance across 2.50 Å (La–O, the film's atom first); contacts within 1.17 times their covalent radii and 0.7 Å of both atoms' shortest: La–O 6.0 per nm² at 2.50–2.77 Å, La–Si 1.2 per nm² at 3.19 Å", "structure": {"cell_A": [[-7.8, 5.015, 0.0], [-0.937, -10.03, 0.0], [0.0, 0.0, 44.8]], "symbols": "O O Hf Si O O O O Hf Si O O O O Hf Si O O O O Hf Si O O O O Hf Si O O O O Hf Si O O O O Hf Si O O O O Hf Si O O O O Hf Si O O O O Hf Si O O O O Hf Si O O O O Hf Si O O O O Hf Si O O O O Hf Si O O O O Hf Si O O O O Hf Si O O O O Hf Si O O O O Hf Si O O O O Hf Si O O O O Hf Si O O O O Hf Si O O O O Hf Si O O O O Hf Si O O O O Hf Si O O La Te La Te La Te La Te La Te La Te La Te La Te La Te La Te La Te La Te La Te La Te La Te La Te", "substrate_atoms": 144, "positions_from_the_learned_potential_A": [[-6.86, 1.08, 7.13], [-4.15, -1.09, 7.11], [-0.47, -5.02, 8.17], [-6.66, 2.51, 7.91], [-8.0, 2.21, 8.86], [-3.03, -2.2, 8.88], [-1.91, -4.59, 9.56], [-1.33, -0.42, 9.57], [-1.61, -2.51, 10.38], [-5.51, 0.0, 10.41], [-3.36, -3.65, 11.27], [-7.66, 3.65, 11.26], [-2.62, -1.36, 11.86], [-0.6, -3.65, 11.86], [-6.66, 2.51, 12.72], [-0.47, -5.02, 12.72], [-4.06, -0.44, 13.58], [-6.96, 0.44, 13.58], [-0.31, -2.07, 14.18], [-2.92, -2.95, 14.18], [-5.51, -0.0, 15.04], [-1.61, -2.51, 15.04], [-1.75, -1.14, 15.9], [-1.47, -3.88, 15.9], [-6.52, 1.14, 16.5], [-4.51, -1.14, 16.5], [-0.47, -5.02, 17.36], [-6.66, 2.51, 17.36], [-7.96, 2.07, 18.22], [-3.06, -2.07, 18.22], [-1.92, -4.57, 18.82], [-1.3, -0.44, 18.82], [-1.61, -2.51, 19.68], [-5.51, -0.0, 19.68], [-3.36, -3.67, 20.59], [-7.66, 3.67, 20.59], [-2.61, -1.38, 21.18], [-0.61, -3.65, 21.17], [-6.65, 2.51, 21.98], [-0.49, -5.01, 22.01], [-4.05, -0.45, 22.85], [-7.01, 0.45, 22.91], [-0.3, -2.12, 23.49], [-2.96, -2.89, 23.52], [-3.23, -5.03, 24.28], [-1.62, -2.5, 24.38], [-1.48, -1.17, 25.33], [-1.74, -3.84, 25.33], [-2.28, -8.95, 7.13], [-6.44, 3.93, 7.11], [-2.76, -0.0, 8.17], [-2.08, -7.52, 7.91], [-3.43, -7.82, 8.86], [-5.32, 2.81, 8.88], [-4.19, 0.43, 9.56], [-4.55, -5.44, 9.57], [-4.84, -7.52, 10.38], [-0.94, -10.03, 10.41], [-5.64, 1.36, 11.27], [-3.09, -6.38, 11.26], [-5.84, -6.38, 11.86], [-2.89, 1.36, 11.86], [-2.08, -7.52, 12.72], [-2.76, -0.0, 12.72], [-7.28, -5.46, 13.58], [-1.45, 0.44, 13.58], [-3.53, -7.08, 14.18], [-5.2, 2.07, 14.18], [-0.0, 0.0, 15.04], [-4.84, -7.52, 15.04], [-4.98, -6.15, 15.9], [-3.76, 1.14, 15.9], [-1.94, -8.89, 16.5], [-6.8, 3.88, 16.5], [-2.76, 0.0, 17.36], [-2.08, -7.52, 17.36], [-3.38, -7.96, 18.22], [-5.35, 2.95, 18.22], [-4.21, 0.44, 18.82], [-4.53, -5.46, 18.82], [-4.84, -7.52, 19.68], [-0.0, 0.0, 19.68], [-5.64, 1.34, 20.59], [-3.09, -6.36, 20.6], [-5.86, -6.38, 21.2], [-2.87, 1.37, 21.18], [-2.07, -7.52, 22.01], [-2.74, -0.01, 21.99], [-7.28, -5.41, 22.95], [-1.47, 0.44, 22.93], [-3.52, -7.17, 23.55], [-5.23, 2.18, 23.54], [-5.5, -0.0, 24.16], [-3.9, 2.45, 24.48], [-4.59, -6.24, 25.45], [-4.1, 1.02, 25.28], [-4.57, -3.94, 7.13], [-1.86, -6.1, 7.11], [-5.98, -5.02, 8.17], [-4.37, -2.51, 7.91], [-5.72, -2.8, 8.86], [-0.75, -7.22, 8.88], [-7.42, -4.59, 9.56], [-6.84, -0.42, 9.57], [-7.13, -2.51, 10.38], [-3.23, -5.01, 10.41], [-1.07, -8.67, 11.27], [-5.38, -1.36, 11.26], [-8.13, -1.36, 11.86], [-6.12, -3.65, 11.86], [-4.37, -2.51, 12.72], [-5.98, -5.02, 12.72], [-1.77, -5.46, 13.58], [-4.68, -4.57, 13.58], [-5.82, -2.07, 14.18], [-8.43, -2.95, 14.18], [-3.22, -5.02, 15.04], [-7.12, -2.51, 15.04], [-7.26, -1.14, 15.9], [-6.99, -3.88, 15.9], [-4.23, -3.88, 16.5], [-2.22, -6.15, 16.5], [-5.98, -5.02, 17.36], [-4.37, -2.51, 17.36], [-5.67, -2.95, 18.22], [-0.78, -7.08, 18.22], [-7.43, -4.57, 18.82], [-6.82, -0.44, 18.82], [-7.12, -2.51, 19.68], [-3.22, -5.02, 19.68], [-1.06, -8.69, 20.6], [-5.39, -1.35, 20.59], [-8.15, -1.37, 21.2], [-6.1, -3.66, 21.2], [-4.38, -2.52, 21.98], [-5.98, -5.02, 22.04], [-1.78, -5.43, 22.93], [-4.7, -4.62, 22.97], [-5.82, -2.18, 23.56], [-8.46, -2.81, 23.62], [-0.02, -0.0, 24.25], [-7.12, -2.48, 24.56], [-6.79, -1.08, 25.42], [-7.42, -3.85, 25.47], [-1.06, -5.87, 37.27], [-5.7, -0.23, 37.69], [-5.71, -0.23, 34.35], [-1.06, -5.87, 34.19], [-0.99, -5.94, 31.07], [-5.68, -0.23, 31.06], [-5.79, -0.3, 27.9], [-1.18, -5.94, 27.85], [-4.96, -3.36, 37.27], [-1.8, -2.74, 37.69], [-1.81, -2.74, 34.35], [-4.96, -3.37, 34.19], [-5.01, -3.36, 30.97], [-1.79, -2.77, 30.95], [-1.73, -2.68, 27.62], [-4.81, -3.34, 27.6], [-2.55, 0.4, 37.27], [-8.12, -3.99, 37.69], [-8.12, -4.0, 34.35], [-2.54, 0.39, 34.19], [-2.55, 0.41, 31.13], [-8.12, -4.05, 31.13], [-7.94, -3.98, 27.98], [-2.46, 0.45, 27.98], [-6.45, 2.9, 37.27], [-4.22, -6.5, 37.69], [-4.22, -6.5, 34.35], [-6.44, 2.9, 34.19], [-6.4, 2.87, 30.95], [-4.19, -6.48, 31.11], [-4.32, -6.5, 27.94], [-6.45, 2.87, 27.51]], "relaxed_positions_A": [[-6.86, 1.08, 7.13], [-4.15, -1.09, 7.11], [-0.47, -5.02, 8.17], [-6.66, 2.51, 7.91], [-8.0, 2.21, 8.86], [-3.03, -2.2, 8.88], [-1.91, -4.59, 9.56], [-1.33, -0.42, 9.57], [-1.61, -2.51, 10.38], [-5.51, 0.0, 10.41], [-3.36, -3.65, 11.27], [-7.66, 3.65, 11.26], [-2.62, -1.36, 11.86], [-0.6, -3.65, 11.86], [-6.66, 2.51, 12.72], [-0.47, -5.02, 12.72], [-4.06, -0.44, 13.58], [-6.96, 0.44, 13.58], [-0.31, -2.07, 14.18], [-2.92, -2.95, 14.18], [-5.51, 0.0, 15.04], [-1.61, -2.51, 15.04], [-1.75, -1.14, 15.9], [-1.47, -3.88, 15.9], [-6.52, 1.14, 16.5], [-4.51, -1.14, 16.5], [-0.47, -5.02, 17.36], [-6.66, 2.51, 17.36], [-7.96, 2.07, 18.22], [-3.06, -2.07, 18.22], [-1.92, -4.57, 18.82], [-1.3, -0.44, 18.82], [-1.61, -2.51, 19.68], [-5.51, 0.0, 19.68], [-3.37, -3.65, 20.53], [-7.65, 3.65, 20.53], [-2.58, -1.37, 21.13], [-0.62, -3.65, 21.13], [-6.66, 2.53, 22.0], [-0.49, -5.01, 21.99], [-4.06, -0.47, 22.79], [-6.98, 0.46, 22.84], [-0.3, -2.12, 23.45], [-2.95, -2.92, 23.43], [-3.23, -5.03, 24.29], [-1.63, -2.53, 24.32], [-1.61, -1.21, 25.26], [-1.69, -3.88, 25.23], [-2.28, -8.95, 7.13], [-6.44, 3.93, 7.11], [-2.76, -0.0, 8.17], [-2.08, -7.52, 7.91], [-3.43, -7.82, 8.86], [-5.32, 2.81, 8.88], [-4.19, 0.43, 9.56], [-4.55, -5.44, 9.57], [-4.84, -7.52, 10.38], [-0.94, -10.03, 10.41], [-5.64, 1.36, 11.27], [-3.09, -6.38, 11.26], [-5.84, -6.38, 11.86], [-2.89, 1.36, 11.86], [-2.08, -7.52, 12.72], [-2.76, 0.0, 12.72], [-7.28, -5.46, 13.58], [-1.45, 0.44, 13.58], [-3.53, -7.08, 14.18], [-5.2, 2.07, 14.18], [0.0, 0.0, 15.04], [-4.84, -7.52, 15.04], [-4.98, -6.15, 15.9], [-3.76, 1.14, 15.9], [-1.94, -8.89, 16.5], [-6.8, 3.88, 16.5], [-2.76, 0.0, 17.36], [-2.08, -7.52, 17.36], [-3.38, -7.96, 18.22], [-5.35, 2.95, 18.22], [-4.21, 0.44, 18.82], [-4.53, -5.46, 18.82], [-4.84, -7.52, 19.68], [0.0, 0.0, 19.68], [-5.65, 1.36, 20.54], [-3.08, -6.38, 20.55], [-5.86, -6.37, 21.15], [-2.88, 1.36, 21.13], [-2.06, -7.52, 22.03], [-2.73, -0.0, 21.98], [-7.3, -5.43, 22.9], [-1.47, 0.45, 22.9], [-3.52, -7.15, 23.49], [-5.23, 2.17, 23.48], [-5.49, 0.0, 24.15], [-3.89, 2.45, 24.41], [-4.68, -6.23, 25.34], [-4.01, 1.02, 25.17], [-4.57, -3.94, 7.13], [-1.86, -6.1, 7.11], [-5.98, -5.02, 8.17], [-4.37, -2.51, 7.91], [-5.72, -2.8, 8.86], [-0.75, -7.22, 8.88], [-7.42, -4.59, 9.56], [-6.84, -0.42, 9.57], [-7.13, -2.51, 10.38], [-3.23, -5.01, 10.41], [-1.07, -8.67, 11.27], [-5.38, -1.36, 11.26], [-8.13, -1.36, 11.86], [-6.12, -3.65, 11.86], [-4.37, -2.51, 12.72], [-5.98, -5.02, 12.72], [-1.77, -5.46, 13.58], [-4.68, -4.57, 13.58], [-5.82, -2.07, 14.18], [-8.43, -2.95, 14.18], [-3.22, -5.02, 15.04], [-7.12, -2.51, 15.04], [-7.26, -1.14, 15.9], [-6.99, -3.88, 15.9], [-4.23, -3.88, 16.5], [-2.22, -6.15, 16.5], [-5.98, -5.02, 17.36], [-4.37, -2.51, 17.36], [-5.67, -2.95, 18.22], [-0.78, -7.08, 18.22], [-7.43, -4.57, 18.82], [-6.82, -0.44, 18.82], [-7.12, -2.51, 19.68], [-3.22, -5.02, 19.68], [-1.07, -8.67, 20.55], [-5.37, -1.37, 20.53], [-8.13, -1.36, 21.14], [-6.12, -3.66, 21.14], [-4.38, -2.53, 21.99], [-6.0, -5.02, 22.03], [-1.79, -5.44, 22.87], [-4.69, -4.6, 22.9], [-5.81, -2.15, 23.46], [-8.46, -2.81, 23.57], [-0.05, 0.0, 24.34], [-7.09, -2.48, 24.47], [-6.83, -1.07, 25.32], [-7.23, -3.87, 25.32], [-1.09, -5.88, 37.21], [-5.73, -0.24, 37.62], [-5.73, -0.24, 34.28], [-1.09, -5.89, 34.13], [-1.09, -5.9, 31.0], [-5.73, -0.24, 30.99], [-5.81, -0.31, 27.78], [-1.16, -5.91, 27.8], [-4.99, -3.38, 37.21], [-1.83, -2.75, 37.62], [-1.83, -2.75, 34.28], [-4.99, -3.38, 34.13], [-5.01, -3.37, 30.9], [-1.83, -2.76, 30.86], [-1.81, -2.68, 27.5], [-4.89, -3.35, 27.57], [-2.57, 0.39, 37.21], [-8.15, -4.0, 37.62], [-8.15, -4.01, 34.28], [-2.57, 0.38, 34.13], [-2.56, 0.38, 31.04], [-8.15, -4.01, 30.99], [-8.03, -4.01, 27.72], [-2.57, 0.42, 27.92], [-6.47, 2.89, 37.21], [-4.25, -6.51, 37.62], [-4.25, -6.51, 34.28], [-6.47, 2.89, 34.13], [-6.46, 2.89, 30.89], [-4.25, -6.51, 31.02], [-4.29, -6.49, 27.8], [-6.47, 2.85, 27.43]], "largest_force_eV_per_A": 0.086}, "run_times": ["structure search with the learned potential PET-MAD and D3 (176 atoms): 640 s on 16 vCPUs (AMD EPYC).", "r²SCAN+rVV10 potentials and edges of a bulk crystal in our DFT code (12 atoms): 7 s on 16 vCPUs (AMD EPYC).", "HSE06 band edges of a bulk crystal in our DFT code (12 atoms): 29 s on 16 vCPUs (Intel Xeon).", "r²SCAN+rVV10 relaxation of a slab in our DFT code, 3 runs (32 to 176 atoms): 36 to 703 s each on 16 vCPUs (AMD EPYC, Intel Xeon).", "r²SCAN+rVV10 single point of a slab in our DFT code, 3 runs (32 to 176 atoms): 32 to 462 s each on 16 vCPUs (AMD EPYC, Intel Xeon)."]}